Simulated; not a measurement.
{"material": "Pm-3m LaAlO₃(110) on Pnma SrTa₂O₆(001)", "family": "junctions of semiconductors and insulators", "design": {"substrate": "SrTa2O6", "film": "LaAlO3 Pm-3m", "fit": 1}, "method": "One abrupt interface between two stoichiometric slabs in vacuum, at 0 K, with the film strained to the substrate. Indices are on the axes of each space group's standard setting. Each crystal was relaxed beforehand in r²SCAN+rVV10 in VASP. The learned potential PET-MAD ranked its faces and endings, and with D3 chose the arrangement, and but for magnetic metals and some other magnets set the film's thinning and inner displacements and each slab's far face, which DFT holds as they are. r²SCAN+rVV10 in our DFT code (PAW, 480 eV, dipole correction) relaxed up to 6 Å on each side of the interface, and the same atoms of each slab alone, for up to three pairs of endings. The values are those of the pair with the highest work of separation less the cost of its two cuts, which is the potential's less what the bare slabs gain in DFT. Band edges are those of the unstrained bulk crystals in HSE06, plus any spin–orbit shift from r²SCAN in VASP, lined up by the atoms' potentials in each slab's middle, and followed to the interface along any field there.", "check_against_measurements": {"summary": "The valence offsets were compared with published measurements on 103 pairs, whatever face was measured, and the conduction offsets on 40, many of them derived from measured gaps. They were 0.91 and 0.93 eV off (root mean square). Half of the valence offsets were within 0.38 eV, but 19 missed by over 1 eV, and the worst by 3.9 eV. Sorted afterwards, those with a face that is said to be made neutral by a partly filled plane, or with a warning of a field, did no better than predicting no change, and those with a gap of over 6 eV were about 1.2 eV off. The work and the dipole are unchecked. About a fifth of the library was added after this comparison: most of its magnets, ordered alloys and semimetals, every crystal of over 24 atoms, and those with Pr, Nd or a noble gas.", "properties": {"valence offset": {"bar": "missed, with a mean error in a change of 0.92 eV, against a bar of 0.35 and 1.76 for predicting no change", "least_change_taken_as_resolved": "0.95 eV"}, "conduction offset": {"bar": "missed, with a mean error in a change of 0.70 eV, against a bar of 0.35 and 1.42 for predicting no change", "least_change_taken_as_resolved": "0.95 eV"}}}, "warnings": ["Only those faces of SrTa₂O₆ that have small cells were tried, so it may have one of lower energy.", "Nothing tests how far the two crystals would react in time, or whether this interface could be grown. Other faces, endings or oxygen contents can give very different values."], "caution": "Some of these results are doubtful; see the notes after them.", "substrate": {"formula": "SrTa2O6", "space_group": "Pnma", "lattice_lengths_A": [11.004, 7.622, 5.608], "face": "(001)", "cells_in_the_ending": 1, "outer_planes_before_relaxing": "O₂, O₃ at 0.4 Å, SrTa₂O at 1.0 Å, SrTa₂O at 1.4 Å", "on_the_relaxed_bare_face": "each element's outermost atom lies at a depth of 0.0 Å for O, 1.0 Å for Ta and 1.1 Å for Sr", "hse06_gap_eV": 4.8, "r2scan_rvv10_gap_without_spin_orbit_coupling_eV": 3.81, "spin_orbit_coupling_included": true, "bare_ionisation_energy_eV": 7.7, "bare_electron_affinity_eV": 2.9}, "film": {"formula": "LaAlO3", "space_group": "Pm-3m", "lattice_lengths_A": [3.775, 3.775, 3.775], "face": "(110)", "cells_in_the_ending": 1, "outer_planes_before_relaxing": "O, LaAlO at 1.3 Å, O₂ at 2.7 Å (the cut goes through a plane of O₂, and leaves it partly filled, with O)", "on_the_relaxed_bare_face": "each element's outermost atom lies at a depth of 0.0 Å for O, 0.9 Å for La and 1.1 Å for Al", "note": "The lattice lengths are the unstrained crystal's, and the bare levels the strained film's.", "hse06_gap_eV": 4.87, "r2scan_rvv10_gap_without_spin_orbit_coupling_eV": 4.0, "spin_orbit_coupling_included": true, "bare_ionisation_energy_eV": 7.32, "bare_electron_affinity_eV": 2.45}, "fit": "4 cells of LaAlO₃(110) on 1 of SrTa₂O₆(001), with [001] along [010], in 83.9 Å² and 266 atoms; the film is strained by +3.1% and +1.0% in the plane and −0.7% along its normal", "values": {"valence_offset_eV": 0.66, "conduction_offset_eV": 0.73, "work_of_separation_J_per_m2": 2.37, "shortest_distance_across_A": 1.85, "interface_dipole_eV": 0.28, "alignment": "staggered (type II), with the lower conduction edge in SrTa₂O₆ and the higher valence edge in LaAlO₃"}, "standard_errors": {}, "definitions": {"valence_offset_eV": "The film's valence edge less the substrate's.", "conduction_offset_eV": "The film's conduction edge less the substrate's.", "work_of_separation_J_per_m2": "The energy to part the interface into two relaxed slabs, with the film still strained.", "shortest_distance_across_A": "The shortest distance between an atom of the substrate and one of the film.", "interface_dipole_eV": "How far joining raises the film's levels against the substrate's, from where a common vacuum level puts them."}, "search": ["the learned potential PET-MAD, with D3's dispersion, relaxed 32 placings, and has a work of separation of 2.46 J/m² for this one", "SrTa₂O₆ ends, before relaxing and in one cell of its face, in O₂, O₃ at 0.4 Å, SrTa₂O at 1.0 Å, SrTa₂O at 1.4 Å", "LaAlO₃ ends, before relaxing and in one cell of its face, in O, LaAlO at 1.3 Å, O₂ at 2.7 Å (the cut goes through a plane of O₂, and leaves it partly filled, with O)"], "other_endings": [], "bonding": "shortest distance across 1.85 Å (Al–O, the film's atom first); contacts within 1.17 times their covalent radii and 0.7 Å of both atoms' shortest: Al–O 2.4 per nm² at 1.85 Å, O–Ta 4.8 per nm² at 1.98–2.33 Å, La–O 7.2 per nm² at 2.47–3.14 Å, O–Sr 7.2 per nm² at 2.55–3.00 Å", "structure": {"cell_A": [[7.622, 0.0, 0.0], [0.0, 11.004, 0.0], [0.0, 0.0, 51.2]], "symbols": "O O O O O Sr Ta Ta O O Ta Ta Sr O O O O O O O O O O Sr Ta Ta O O Ta Ta Sr O O O O O O O O O O Sr Ta Ta O O Ta Ta Sr O O O O O O O O O O Sr Ta Ta O O Ta Ta Sr O O O O O O O O O O Sr Ta Ta O O Ta Ta Sr O O O O O O O O O O Sr Ta Ta O O Ta Ta Sr O O O O O O O O O O Sr Ta Ta O O Ta Ta Sr O O O O O O La Al O O O La Al O O O La Al O O O La Al O O O La Al O O O La Al O O O La Al O O O La Al O O O La Al O O O La Al O O O La Al O O O La Al O O O La Al O O O La Al O O O La Al O O O La Al O O O La Al O O O La Al O O O La Al O O O La Al O O O La Al O O O La Al O O O La Al O O O La Al O O O La Al O O O La Al O O O La Al O O O La Al O O", "substrate_atoms": 126, "positions_from_the_learned_potential_A": [[7.49, 0.22, 6.75], [3.93, 0.22, 6.75], [1.91, 9.26, 7.06], [3.98, 3.35, 7.2], [7.45, 3.35, 7.19], [1.91, 5.9, 7.9], [0.06, 9.56, 7.72], [3.75, 9.56, 7.72], [1.9, 1.53, 8.08], [5.72, 9.22, 7.58], [7.61, 1.73, 7.97], [3.83, 1.73, 7.98], [5.72, 4.84, 8.18], [3.55, 7.7, 8.54], [0.26, 7.7, 8.54], [5.71, 1.45, 8.54], [0.22, 10.49, 9.26], [3.59, 10.49, 9.26], [0.26, 5.18, 9.45], [3.55, 5.18, 9.45], [5.72, 6.85, 9.89], [3.57, 2.3, 9.94], [0.24, 2.3, 9.94], [5.72, 10.75, 10.51], [7.58, 7.1, 10.43], [3.86, 7.09, 10.43], [5.72, 3.94, 10.54], [1.91, 7.1, 10.72], [0.03, 3.92, 10.9], [3.78, 3.92, 10.9], [1.9, 0.52, 10.83], [4.2, 8.65, 11.46], [7.24, 8.65, 11.46], [1.91, 4.04, 11.47], [7.39, 5.79, 11.89], [4.05, 5.79, 11.89], [7.36, 0.27, 12.26], [4.08, 0.27, 12.26], [1.91, 9.58, 12.7], [4.19, 3.16, 12.71], [7.24, 3.16, 12.71], [1.91, 5.94, 13.27], [0.03, 9.44, 13.28], [3.78, 9.44, 13.28], [1.91, 1.62, 13.3], [5.72, 9.39, 13.67], [7.59, 1.57, 13.7], [3.84, 1.57, 13.7], [5.72, 5.07, 13.7], [3.43, 7.84, 14.27], [0.38, 7.84, 14.27], [5.72, 1.43, 14.28], [0.26, 10.74, 14.71], [3.55, 10.74, 14.71], [0.26, 5.24, 15.07], [3.55, 5.24, 15.07], [5.72, 6.93, 15.5], [3.43, 2.34, 15.51], [0.38, 2.34, 15.51], [5.72, 10.57, 16.08], [7.59, 7.07, 16.08], [3.84, 7.07, 16.08], [5.72, 3.89, 16.11], [1.91, 7.12, 16.47], [0.03, 3.93, 16.5], [3.78, 3.93, 16.5], [1.91, 0.44, 16.51], [4.19, 8.66, 17.07], [7.24, 8.66, 17.07], [1.91, 4.07, 17.08], [7.36, 5.77, 17.52], [4.08, 5.77, 17.52], [7.36, 0.27, 17.87], [4.08, 0.27, 17.87], [1.91, 9.58, 18.31], [4.19, 3.16, 18.31], [7.24, 3.16, 18.31], [1.91, 5.94, 18.88], [0.03, 9.44, 18.88], [3.78, 9.44, 18.88], [1.91, 1.62, 18.91], [5.72, 9.39, 19.28], [7.59, 1.57, 19.31], [3.84, 1.57, 19.31], [5.72, 5.07, 19.31], [3.43, 7.84, 19.88], [0.38, 7.84, 19.88], [5.72, 1.43, 19.89], [0.26, 10.74, 20.32], [3.55, 10.74, 20.32], [0.26, 5.28, 20.65], [3.55, 5.28, 20.65], [5.72, 6.98, 21.15], [3.42, 2.33, 21.12], [0.4, 2.33, 21.12], [5.71, 10.46, 21.69], [7.61, 7.05, 21.69], [3.82, 7.05, 21.68], [5.72, 3.94, 21.64], [1.9, 7.17, 22.08], [0.07, 3.94, 22.09], [3.82, 3.94, 22.07], [1.9, 0.32, 22.09], [4.2, 8.51, 22.88], [7.22, 8.51, 22.88], [1.91, 4.12, 22.63], [7.4, 5.75, 23.12], [4.03, 5.75, 23.12], [7.4, 0.03, 23.5], [4.02, 0.03, 23.5], [1.9, 9.36, 24.21], [4.16, 3.12, 23.8], [7.25, 3.12, 23.8], [1.91, 5.95, 24.65], [0.01, 9.34, 24.65], [3.8, 9.34, 24.65], [1.9, 1.49, 24.35], [5.71, 9.08, 25.04], [7.58, 1.56, 24.74], [3.84, 1.56, 24.75], [5.72, 6.21, 24.9], [3.5, 7.89, 25.9], [0.3, 7.89, 25.9], [5.71, 1.39, 25.1], [0.2, 2.28, 26.49], [3.6, 2.29, 26.5], [3.81, 10.21, 44.45], [1.9, 9.25, 43.51], [3.81, 0.73, 43.39], [1.9, 0.99, 43.52], [3.81, 2.35, 42.32], [3.81, 10.66, 41.93], [1.9, 0.95, 40.8], [3.81, 9.16, 40.81], [1.9, 9.12, 40.82], [3.81, 10.44, 39.4], [3.81, 2.21, 39.55], [1.9, 3.66, 38.16], [3.81, 0.91, 38.16], [1.9, 0.91, 38.16], [3.81, 2.28, 36.83], [3.81, 10.53, 36.83], [1.9, 0.91, 35.51], [3.81, 3.66, 35.51], [1.9, 3.66, 35.51], [3.81, 10.53, 34.18], [3.81, 2.28, 34.18], [1.9, 3.66, 32.86], [3.81, 0.91, 32.86], [1.9, 0.91, 32.86], [3.75, 2.31, 31.59], [3.84, 10.53, 31.53], [1.9, 0.95, 30.27], [3.82, 3.66, 30.22], [1.9, 3.8, 30.17], [3.94, 10.43, 28.84], [3.74, 2.23, 29.02], [1.89, 3.74, 27.55], [3.78, 0.89, 27.7], [1.9, 0.66, 27.87], [3.71, 10.67, 26.11], [3.81, 4.71, 44.45], [1.9, 3.74, 43.51], [3.81, 6.23, 43.39], [1.9, 6.49, 43.52], [3.81, 7.85, 42.32], [3.81, 5.15, 41.93], [1.9, 6.46, 40.8], [3.81, 3.66, 40.81], [1.9, 3.62, 40.82], [3.81, 4.94, 39.4], [3.81, 7.72, 39.55], [1.9, 9.16, 38.16], [3.81, 6.41, 38.16], [1.9, 6.41, 38.16], [3.81, 7.78, 36.83], [3.81, 5.03, 36.83], [1.9, 6.41, 35.51], [3.81, 9.16, 35.51], [1.9, 9.16, 35.51], [3.81, 5.03, 34.18], [3.81, 7.78, 34.18], [1.9, 9.16, 32.86], [3.81, 6.41, 32.86], [1.9, 6.41, 32.86], [3.75, 7.77, 31.51], [3.84, 5.04, 31.53], [1.9, 6.4, 30.2], [3.82, 9.14, 30.21], [1.9, 9.23, 30.18], [3.97, 5.03, 28.89], [3.74, 7.81, 28.78], [1.9, 9.18, 27.63], [3.8, 6.35, 27.52], [1.9, 6.28, 27.65], [3.87, 5.06, 26.25], [7.62, 10.21, 44.45], [5.71, 9.25, 43.51], [7.62, 0.73, 43.39], [5.71, 0.99, 43.52], [7.62, 2.35, 42.32], [7.62, 10.66, 41.93], [5.71, 0.95, 40.8], [7.62, 9.16, 40.81], [5.71, 9.12, 40.82], [7.62, 10.44, 39.4], [7.62, 2.21, 39.55], [5.71, 3.66, 38.16], [7.62, 0.91, 38.16], [5.71, 0.91, 38.16], [7.62, 2.28, 36.83], [7.62, 10.53, 36.83], [5.71, 0.91, 35.51], [7.62, 3.66, 35.51], [5.71, 3.66, 35.51], [7.62, 10.53, 34.18], [7.62, 2.28, 34.18], [5.71, 3.66, 32.86], [7.62, 0.91, 32.86], [5.71, 0.91, 32.86], [0.06, 2.31, 31.58], [7.59, 10.52, 31.53], [5.71, 0.96, 30.22], [7.6, 3.67, 30.22], [5.71, 3.55, 30.27], [7.48, 10.43, 28.84], [0.07, 2.23, 29.01], [5.71, 3.59, 27.41], [0.03, 0.89, 27.7], [5.71, 1.01, 27.75], [0.09, 10.67, 26.11], [7.62, 4.71, 44.45], [5.71, 3.74, 43.51], [7.62, 6.23, 43.39], [5.71, 6.49, 43.52], [7.62, 7.85, 42.32], [7.62, 5.15, 41.93], [5.71, 6.46, 40.8], [7.62, 3.66, 40.81], [5.71, 3.62, 40.82], [7.62, 4.94, 39.4], [7.62, 7.72, 39.55], [5.71, 9.16, 38.16], [7.62, 6.41, 38.16], [5.71, 6.41, 38.16], [7.62, 7.78, 36.83], [7.62, 5.03, 36.83], [5.71, 6.41, 35.51], [7.62, 9.16, 35.51], [5.71, 9.16, 35.51], [7.62, 5.03, 34.18], [7.62, 7.78, 34.18], [5.71, 9.16, 32.86], [7.62, 6.41, 32.86], [5.71, 6.41, 32.86], [0.06, 7.77, 31.51], [7.59, 5.04, 31.54], [5.71, 6.38, 30.18], [7.61, 9.14, 30.21], [5.71, 9.0, 30.25], [7.46, 5.04, 28.89], [0.06, 7.81, 28.77], [5.71, 9.18, 27.62], [0.0, 6.36, 27.52], [5.71, 6.69, 27.46], [7.56, 5.06, 26.25]], "relaxed_positions_A": [[7.49, 0.22, 6.75], [3.93, 0.22, 6.75], [1.91, 9.26, 7.06], [3.98, 3.35, 7.2], [7.45, 3.35, 7.19], [1.91, 5.9, 7.9], [0.06, 9.56, 7.72], [3.75, 9.56, 7.72], [1.9, 1.53, 8.08], [5.72, 9.22, 7.58], [7.61, 1.73, 7.97], [3.83, 1.73, 7.98], [5.72, 4.84, 8.18], [3.55, 7.7, 8.54], [0.26, 7.7, 8.54], [5.71, 1.45, 8.54], [0.22, 10.49, 9.26], [3.59, 10.49, 9.26], [0.26, 5.18, 9.45], [3.55, 5.18, 9.45], [5.72, 6.85, 9.89], [3.57, 2.3, 9.94], [0.24, 2.3, 9.94], [5.72, 10.75, 10.51], [7.58, 7.1, 10.43], [3.86, 7.09, 10.43], [5.72, 3.94, 10.54], [1.91, 7.1, 10.72], [0.03, 3.92, 10.9], [3.78, 3.92, 10.9], [1.9, 0.52, 10.83], [4.2, 8.65, 11.46], [7.24, 8.65, 11.46], [1.91, 4.04, 11.47], [7.39, 5.79, 11.89], [4.05, 5.79, 11.89], [7.36, 0.27, 12.26], [4.08, 0.27, 12.26], [1.91, 9.58, 12.7], [4.19, 3.16, 12.71], [7.24, 3.16, 12.71], [1.91, 5.94, 13.27], [0.03, 9.44, 13.28], [3.78, 9.44, 13.28], [1.91, 1.62, 13.3], [5.72, 9.39, 13.67], [7.59, 1.57, 13.7], [3.84, 1.57, 13.7], [5.72, 5.07, 13.7], [3.43, 7.84, 14.27], [0.38, 7.84, 14.27], [5.72, 1.43, 14.28], [0.26, 10.74, 14.71], [3.55, 10.74, 14.71], [0.26, 5.24, 15.07], [3.55, 5.24, 15.07], [5.72, 6.93, 15.5], [3.43, 2.34, 15.51], [0.38, 2.34, 15.51], [5.72, 10.57, 16.08], [7.59, 7.07, 16.08], [3.84, 7.07, 16.08], [5.72, 3.89, 16.11], [1.91, 7.12, 16.47], [0.03, 3.93, 16.5], [3.78, 3.93, 16.5], [1.91, 0.44, 16.51], [4.19, 8.66, 17.07], [7.24, 8.66, 17.07], [1.91, 4.07, 17.08], [7.36, 5.77, 17.52], [4.08, 5.77, 17.52], [7.36, 0.27, 17.87], [4.08, 0.27, 17.87], [1.91, 9.58, 18.31], [4.19, 3.16, 18.31], [7.24, 3.16, 18.31], [1.91, 5.94, 18.88], [0.03, 9.44, 18.88], [3.78, 9.44, 18.88], [1.91, 1.62, 18.91], [5.72, 9.39, 19.28], [7.59, 1.57, 19.31], [3.84, 1.57, 19.31], [5.72, 5.07, 19.31], [3.43, 7.84, 19.88], [0.38, 7.84, 19.88], [5.72, 1.43, 19.89], [0.26, 10.74, 20.32], [3.55, 10.74, 20.32], [0.26, 5.28, 20.65], [3.55, 5.27, 20.65], [5.71, 6.99, 21.14], [3.41, 2.33, 21.11], [0.4, 2.33, 21.11], [5.71, 10.48, 21.7], [7.6, 7.04, 21.69], [3.82, 7.04, 21.69], [5.72, 3.91, 21.62], [1.9, 7.17, 22.09], [0.06, 3.94, 22.09], [3.81, 3.94, 22.08], [1.9, 0.31, 22.1], [4.2, 8.52, 22.87], [7.23, 8.52, 22.87], [1.91, 4.12, 22.63], [7.39, 5.75, 23.12], [4.05, 5.75, 23.12], [7.39, 0.04, 23.52], [4.04, 0.04, 23.52], [1.9, 9.37, 24.2], [4.16, 3.13, 23.81], [7.26, 3.13, 23.8], [1.91, 5.95, 24.68], [0.01, 9.34, 24.64], [3.8, 9.34, 24.64], [1.9, 1.52, 24.34], [5.71, 9.05, 25.05], [7.58, 1.57, 24.76], [3.84, 1.57, 24.76], [5.72, 6.2, 24.92], [3.49, 7.9, 25.91], [0.31, 7.9, 25.91], [5.71, 1.44, 25.12], [0.23, 2.28, 26.51], [3.57, 2.28, 26.51], [3.81, 10.21, 44.49], [1.9, 9.24, 43.54], [3.81, 0.72, 43.43], [1.9, 0.99, 43.55], [3.81, 2.34, 42.35], [3.81, 10.65, 41.97], [1.9, 0.95, 40.84], [3.81, 9.16, 40.85], [1.9, 9.12, 40.86], [3.81, 10.44, 39.43], [3.81, 2.21, 39.59], [1.9, 3.65, 38.2], [3.81, 0.9, 38.2], [1.9, 0.9, 38.2], [3.81, 2.28, 36.87], [3.81, 10.53, 36.87], [1.9, 0.9, 35.54], [3.81, 3.65, 35.54], [1.9, 3.65, 35.54], [3.81, 10.53, 34.22], [3.81, 2.28, 34.22], [1.9, 3.65, 32.89], [3.81, 0.9, 32.89], [1.9, 0.9, 32.89], [3.74, 2.31, 31.61], [3.84, 10.53, 31.54], [1.9, 0.93, 30.3], [3.83, 3.66, 30.24], [1.9, 3.82, 30.18], [3.97, 10.43, 28.85], [3.72, 2.23, 29.03], [1.9, 3.74, 27.59], [3.77, 0.88, 27.71], [1.9, 0.62, 27.89], [3.71, 10.68, 26.1], [3.81, 4.71, 44.49], [1.9, 3.74, 43.54], [3.81, 6.22, 43.43], [1.9, 6.49, 43.55], [3.81, 7.85, 42.35], [3.81, 5.15, 41.97], [1.9, 6.45, 40.84], [3.81, 3.66, 40.85], [1.9, 3.61, 40.86], [3.81, 4.94, 39.43], [3.81, 7.71, 39.59], [1.9, 9.16, 38.2], [3.81, 6.4, 38.2], [1.9, 6.4, 38.2], [3.81, 7.78, 36.87], [3.81, 5.03, 36.87], [1.9, 6.4, 35.54], [3.81, 9.16, 35.54], [1.9, 9.16, 35.54], [3.81, 5.03, 34.22], [3.81, 7.78, 34.22], [1.9, 9.16, 32.89], [3.81, 6.4, 32.89], [1.9, 6.4, 32.89], [3.74, 7.77, 31.53], [3.84, 5.04, 31.56], [1.9, 6.4, 30.24], [3.82, 9.14, 30.22], [1.9, 9.24, 30.18], [3.99, 5.02, 28.9], [3.74, 7.8, 28.79], [1.9, 9.17, 27.63], [3.81, 6.35, 27.54], [1.9, 6.27, 27.67], [3.88, 5.06, 26.26], [7.62, 10.21, 44.49], [5.71, 9.24, 43.54], [7.62, 0.72, 43.43], [5.71, 0.99, 43.55], [7.62, 2.34, 42.35], [7.62, 10.65, 41.97], [5.71, 0.95, 40.84], [7.62, 9.16, 40.85], [5.71, 9.12, 40.86], [7.62, 10.44, 39.43], [7.62, 2.21, 39.59], [5.71, 3.65, 38.2], [7.62, 0.9, 38.2], [5.71, 0.9, 38.2], [7.62, 2.28, 36.87], [7.62, 10.53, 36.87], [5.71, 0.9, 35.54], [7.62, 3.65, 35.54], [5.71, 3.65, 35.54], [7.62, 10.53, 34.22], [7.62, 2.28, 34.22], [5.71, 3.65, 32.89], [7.62, 0.9, 32.89], [5.71, 0.9, 32.89], [0.06, 2.31, 31.61], [7.58, 10.53, 31.54], [5.71, 0.95, 30.24], [7.6, 3.66, 30.24], [5.71, 3.53, 30.29], [7.46, 10.43, 28.85], [0.09, 2.23, 29.03], [5.71, 3.58, 27.43], [0.03, 0.88, 27.71], [5.71, 1.04, 27.76], [0.09, 10.68, 26.1], [7.62, 4.71, 44.49], [5.71, 3.74, 43.54], [7.62, 6.22, 43.43], [5.71, 6.49, 43.55], [7.62, 7.85, 42.35], [7.62, 5.15, 41.97], [5.71, 6.45, 40.84], [7.62, 3.66, 40.85], [5.71, 3.61, 40.86], [7.62, 4.94, 39.43], [7.62, 7.71, 39.59], [5.71, 9.16, 38.2], [7.62, 6.4, 38.2], [5.71, 6.4, 38.2], [7.62, 7.78, 36.87], [7.62, 5.03, 36.87], [5.71, 6.4, 35.54], [7.62, 9.16, 35.54], [5.71, 9.16, 35.54], [7.62, 5.03, 34.22], [7.62, 7.78, 34.22], [5.71, 9.16, 32.89], [7.62, 6.4, 32.89], [5.71, 6.4, 32.89], [0.07, 7.77, 31.53], [7.58, 5.04, 31.56], [5.71, 6.37, 30.21], [7.61, 9.14, 30.22], [5.71, 8.98, 30.26], [7.44, 5.03, 28.9], [0.07, 7.8, 28.79], [5.71, 9.17, 27.62], [0.0, 6.35, 27.54], [5.71, 6.7, 27.47], [7.56, 5.06, 26.26]], "largest_force_eV_per_A": 0.013}, "notes_on_the_results": {"warnings": ["LaAlO₃'s bare levels, and so the dipole, are those of its partly filled plane, and may be far from a real surface's. So may the line-up, where the crystals hardly bond.", "The joined cell has rearranged, moving an atom of O in SrTa₂O₆ by 2.6 Å, and another search could end elsewhere.", "The crystals have begun to react or mix, and the values include that. These atoms have lost at least half of their shortest bonds to their own crystal, and are bonded to the other: 2 O of SrTa₂O₆ (from Ta to Al)."]}, "run_times": ["structure search with the learned potential PET-MAD and D3 (266 atoms): 1,057 s on 16 vCPUs (Intel Xeon).", "r²SCAN+rVV10 potentials and edges of a bulk crystal in our DFT code, 2 runs (5 to 36 atoms): 4 to 10 s each on 16 vCPUs (AMD EPYC).", "HSE06 band edges of a bulk crystal in our DFT code (36 atoms): 20 s on 60 vCPUs (AMD EPYC).", "HSE06 band edges of a bulk crystal in our DFT code (5 atoms): 5 s on 16 vCPUs (AMD EPYC).", "r²SCAN+rVV10 relaxation of a slab in our DFT code, 3 runs (126 to 266 atoms): 104 to 1,125 s each on 16 vCPUs (Intel Xeon).", "r²SCAN+rVV10 single point of a slab in our DFT code, 3 runs (126 to 266 atoms): 89 to 581 s each on 16 vCPUs (Intel Xeon)."]}